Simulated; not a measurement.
{"reaction": "Pt(PF3)3 + Si2H6 → Pt(SiH3)2(PF3)3", "what": "Oxidative addition in the gas: the metal inserts into the Si–SiH3 bond of Si2H6.", "about": "One reaction of two uncharged molecules in the gas. The first is a precursor for atomic layer or chemical vapour deposition, a fragment of one or the product of its earlier exchanges, and the other a co-reactant, etchant, by-product or radical that it may meet. Such reactions run where doses overlap, and are only analogues of those on a surface. The reaction was listed by rule, so the same pair may react faster in another way, and its molecules may never have been made. Each is taken as a monomer, though some, such as BH3 and many of Al's, dimerise. Formulas show which atoms are joined, and no multiple bonds.", "method": {"program": "PySCF 2.15.1, in Gaussian basis sets with density fitting. Elements beyond Kr have scalar-relativistic core potentials, and lighter ones no relativity.", "search": "The learned potential OrbMol-v2 searched each molecule's shapes, conformers and spins. It sought the path from random guesses with the bonds half made, and by drawing the free molecules together, and followed each saddle down on both sides. Isomers of one complex are taken to interconvert freely.", "structures": "The lowest few forms of each molecule and the lowest path's saddles were relaxed in ωB97X-D3(BJ), in def2-TZVP with def2-SVP on C and H. So were that path's intermediates, and the reactants' complex and the deepest one where the potential binds them by over 34 kJ/mol, in one whole spin. That functional also gave the harmonic vibrations (by finite differences), the dipoles, the Mayer bond orders and the Hirshfeld charges, whose free atoms are spherical, spin-restricted Hartree–Fock ones.", "energies": "Single points on those structures in def2-TZVPD, with no counterpoise correction. ωB97M-V is the main method, and each molecule has the spin that is lowest in it. Open shells are unrestricted, and so is a singlet saddle, pair's complex or molecule with a partly filled d shell, where ωB97X-D3(BJ) finds that lower. Those states were tested for stability only in that functional, from which the others start. The d⁰ molecules of Cr, Ru and Os were tested too, unless a doubt says otherwise, but are taken as open shells only where all four functionals prefer that by 8 kJ/mol or more, since exact exchange favours it. Other singlet molecules are restricted and untested. r²SCAN has no exact exchange, and usually puts barriers too low. Spin–orbit coupling is left out, but for the levels of free O, OH and halogen atoms, which are from separate first-order PBE0 runs in our DFT code.", "thermal_terms": "Ideal gases at 1 bar, of rigid rotors with unscaled harmonic vibrations, each in one conformer. The entropy of modes under about 100 cm⁻¹ is damped by Grimme's formula. All the methods share these terms.", "rates": "Transition-state theory from the free reactants over each saddle, with Eckart's tunnelling. That is in series with their meeting, as hard spheres 5 Å across, and with the products' parting, by detailed balance with such a meeting (or for a single product, with its falling apart at kT/h). They're forward rates, in the limit of high pressure, with any complex in a steady state. An error of 10 kJ/mol changes one eightfold at 300 °C. The shared entropies' error can be tenfold too, and isn't in the spread."}, "known_errors": ["Against measurements on small molecules, ωB97M-V missed three of our five marks. Its reaction enthalpies are off by 7 kJ/mol on average (8%) in 27 cases with no transition metal, which passed, and by 20 (24%) in 14 with one, which missed. Its 16 rates of abstraction are off threefold on average, which passed. Its 12 other rates are off twentyfold, and their changes between like cases by 106%, which missed. The worst are its only two of transition metals: Ti(NMe2)4 with NH3 is ten million times too slow, for no known reason, and Fe(CO)4 with H2, which changes spin, 20,000 times too fast. Its 20 activation energies are off by 7 kJ/mol (42%), which missed. In that order CCSD(T), which lacks that Ti case, is off by 6%, 16%, elevenfold, eightfold and 21%. Four more cases have no calculated rate. Nearly all the rates are of silanes and germanes, and none is of Mo, W, Ru, Rh or Ir, nor of an exchange between centres, a silylation, an addition to an oxo or a transfer of O.", "In 47 random cases with a rate, most of them small, a separate search from other random starts gave one over ten times higher in 1 (2%), by 300,000 times, and over ten times lower in 2.", "DFT refines only the potential's lowest saddle for a stage, unless that fails. "], "molecules": {"Pt(PF3)3": {"spin": "singlet", "charges_e": ["Pt -0.03"], "dipole_D": 0.01, "symmetry_number": 6}, "Si2H6": {"spin": "singlet", "reacting_bonds": ["Si–Si 2.33 Å, order 0.95"], "charges_e": ["Si +0.20"], "dipole_D": 0.0, "symmetry_number": 6}, "Pt(SiH3)2(PF3)3": {"spin": "singlet", "reacting_bonds": ["Pt–Si 2.44 Å, order 0.68", "Pt–Si 2.43 Å, order 0.79"], "charges_e": ["Pt +0.05"], "dipole_D": 0.1, "symmetry_number": 6}}, "the_parted_bond_in_the_product": "Si–Si 4.87 Å, order 0.14", "reaction_enthalpy_at_298_K_kJ_mol": {"ωB97M-V": -98.1, "PW6B95-D3(BJ)": -79.6, "PBE0-D3(BJ)": -96.1, "r²SCAN-D4": -95.5, "range": "18.5 kJ/mol, 20% of their mean size", "signs": "agree"}, "of_which_zero_point_kJ_mol": 10.1, "reaction_entropy_at_298_K_J_mol_K": -191.7, "ωB97M-V_reaction_free_energy_at_1_bar_kJ_mol": {"100 °C": -26.1, "200 °C": -6.5, "300 °C": 13.0, "400 °C": 32.4}, "paths": [{"whole_spin": "singlet", "tries": 128, "path": "The lowest found. A lower one may exist.", "stages": [{"saddle_between": "the reactants' complex and the product, by descents in DFT", "imaginary_mode_cm-1": "164i", "enthalpy_over_the_free_reactants_at_298_K_kJ_mol": {"ωB97M-V": 13.2, "PW6B95-D3(BJ)": 9.6, "PBE0-D3(BJ)": 7.4, "r²SCAN-D4": 11.8, "range": "5.8 kJ/mol, 55% of their mean size", "signs": "agree"}, "of_which_zero_point_kJ_mol": 5.0, "entropy_at_298_K_J_mol_K": -162.3, "parting": ["Si–Si 2.40 Å, order 0.91"], "forming": ["Pt–Si 2.95 Å, order 0.11", "Pt–Si 2.84 Å, order 0.17"], "charge_on_the_first_reactants_atoms_e": 0.1, "structure_Å": "Pt 0.00 0.00 0.00; F 1.17 2.05 2.33; P 0.25 0.81 2.06; F 0.76 -0.09 3.23; F -1.06 1.35 2.73; F -0.55 1.30 -3.01; P -0.11 1.60 -1.54; F -1.13 2.74 -1.23; F 1.14 2.48 -1.87; F -2.38 -1.99 0.96; P -1.29 -1.80 -0.15; F -2.22 -2.00 -1.39; F -0.66 -3.23 -0.11; Si 1.77 -1.31 -1.96; H 2.05 -0.05 -2.68; H 0.48 -1.88 -2.41; H 2.79 -2.30 -2.41; Si 2.54 -1.24 0.31; H 3.94 -1.60 -0.07; H 2.03 -2.33 1.17; H 2.72 0.01 1.08"}], "lowest_complexes_found": [{"what": "the reactants' complex", "enthalpy_over_the_free_reactants_at_298_K_kJ_mol": {"ωB97M-V": -40.8, "PW6B95-D3(BJ)": -31.1, "PBE0-D3(BJ)": -46.4, "r²SCAN-D4": -44.4, "range": "15.3 kJ/mol, 38% of their mean size", "signs": "agree"}, "entropy_at_298_K_J_mol_K": -163.1, "parting": ["Si–Si 2.32 Å, order 0.94"], "forming": ["Pt–Si 2.47 Å, order 0.55", "Pt–Si 3.74 Å, order 0.00"], "other_bonds_between_the_two": ["Pt–H 1.67 Å, order 0.46"], "charge_on_the_first_reactants_atoms_e": 0.13}]}], "rates": {"°C": [100, 200, 300, 400], "log10_rate_constant_cm3_per_molecule_and_s": {"ωB97M-V": [-16.8, -16.4, -16.0, -15.8], "PW6B95-D3(BJ)": [-16.3, -16.0, -15.7, -15.5], "PBE0-D3(BJ)": [-16.0, -15.7, -15.5, -15.3], "r²SCAN-D4": [-16.6, -16.2, -15.9, -15.7], "range": [0.8, 0.7, 0.5, 0.5]}, "ωB97M-V_log10_chance_per_collision": [-7.3, -6.9, -6.6, -6.4], "ωB97M-V_limited_at_300_°C_by": "a saddle", "ωB97M-V_tunnelling_factor_at_the_highest_saddle": [1.0, 1.0, 1.0, 1.0]}, "doubts": ["A single product has to lose its energy in collisions, so at a reactor's low pressure the rate can be far lower, or the product may fall apart in another way.", "Some of these results are doubtful; see the notes after them."], "notes_on_the_results": {"doubts": ["The product's values are for its lowest isomer, whose new ligands are 180° apart. The path may end in a higher isomer that has them side by side, and no way between the two was sought."]}, "run_times": ["search over shapes, conformers and spins, with the learned potential OrbMol-v2, 3 runs (8 to 21 atoms): 16 to 77 s each on 4 vCPUs (AMD EPYC, Intel Xeon).", "ωB97X-D3(BJ) relaxations and vibrations, and single points in four functionals, in PySCF, 2 runs (13 to 21 atoms): 1,289 to 8,836 s each on 32 vCPUs (AMD EPYC).", "ωB97X-D3(BJ) relaxations and vibrations, and single points in four functionals, in PySCF (8 atoms): 60 s on 4 vCPUs (AMD EPYC).", "search for a reaction's path, with the learned potential OrbMol-v2, 2 runs (21 atoms): 302 to 768 s each on 16 vCPUs (AMD EPYC, Intel Xeon).", "ωB97X-D3(BJ) saddle search and vibrations, and single points in four functionals, in PySCF (21 atoms): 7,932 s on 32 vCPUs (AMD EPYC).", "ωB97X-D3(BJ) relaxation of a complex, its vibrations, and single points in four functionals, in PySCF (21 atoms): 4,822 s on 32 vCPUs (AMD EPYC)."]}